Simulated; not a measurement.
{"series": "Ordered monolayers: R = phenyl; bare RuO₂(110); 3.40 molecules per nm²", "what_changes": "the head", "about": "These values are gathered from the members' own records, and the series may have further members that aren't given here. A pair of members is compared in the methods that have both. The methods disagree on it if two put it in opposite orders, each by more than any stated margin, and it's otherwise too close to tell if one is within that margin. Signs are counted likewise. A percentage is null where the mean size is within the margin. Agreement between methods doesn't show that they're right.", "quantities": [{"quantity": "the energy of the equation, per molecule, in eV", "methods_and_checks": ["Plane-wave PAW DFT in VASP 6.6.1, at 0 K with no vibrations. rev-vdW-DF2 relaxed the structures, and r²SCAN+rVV10, optB88-vdW and BEEF-vdW are single points on those. These calculations missed our marks against measured monolayers, as their changes of work function are off by 69 to 87%, mostly too negative, and their energies are unchecked. A second, harder search of 55 random layers found a packing over 0.1 eV lower for 3 of them, by up to 0.3 eV (16%). It moved their changes of work function, which depend strongly on the packing, by about 0.14 eV (12%) on average, and by up to 1.6 eV."], "members": [{"member": "R–COOH → RCOO* + H*", "note": "A run with spin in rev-vdW-DF2, on the relaxations' k-points, kept 1.9 μB a cell, which the values leave out.", "rev-vdW-DF2": -2.57, "r²SCAN+rVV10": -2.79, "optB88-vdW": -2.79, "BEEF-vdW": -2.12}, {"member": "R–NH₂ → RNH₂*", "note": "A run with spin in rev-vdW-DF2, on the relaxations' k-points, kept 1.8 μB a cell, which the values leave out.", "rev-vdW-DF2": -2.06, "r²SCAN+rVV10": -2.2, "optB88-vdW": -2.26, "BEEF-vdW": -1.51}, {"member": "R–OH → RO* + H*", "note": "A run with spin in rev-vdW-DF2, on the relaxations' k-points, kept 0.9 μB a cell, which the values leave out.", "rev-vdW-DF2": -2.07, "r²SCAN+rVV10": -2.28, "optB88-vdW": -2.28, "BEEF-vdW": -1.49}, {"member": "R–PO(OH)₂ → RPO₃H* + H*", "note": "A run with spin in rev-vdW-DF2, on the relaxations' k-points, kept 2.0 μB a cell, which the values leave out.", "rev-vdW-DF2": -3.31, "r²SCAN+rVV10": -3.59, "optB88-vdW": -3.59, "BEEF-vdW": -2.66}, {"member": "R–SH → RS* + H*", "note": "A run with spin in rev-vdW-DF2, on the relaxations' k-points, kept 1.2 μB a cell, which the values leave out.", "rev-vdW-DF2": -2.25, "r²SCAN+rVV10": -2.44, "optB88-vdW": -2.42, "BEEF-vdW": -1.72}, {"member": "R–SO₃H → RSO₃* + H*", "note": "A run with spin in rev-vdW-DF2, on the relaxations' k-points, kept 2.1 μB a cell, which the values leave out.", "rev-vdW-DF2": -2.83, "r²SCAN+rVV10": -3.13, "optB88-vdW": -3.12, "BEEF-vdW": -2.34}], "agreement": {"margin": 0.1, "all methods": {"on_each_member's_sign": {"agree": 6, "disagree": 0}, "on_each_pair's_order": {"agree": 14, "disagree": 0, "too_close_to_tell": 1}}, "r²SCAN+rVV10 against rev-vdW-DF2": {"on_each_member's_sign": {"agree": 6, "disagree": 0}, "on_each_pair's_order": {"agree": 14, "disagree": 0, "too_close_to_tell": 1}, "mean_difference": -0.223, "mean_absolute_difference_as_percent_of_the_mean_size": 8.9, "mean_absolute_difference_in_changes_between_members_as_percent_of_their_mean_size": 12.2}, "optB88-vdW against rev-vdW-DF2": {"on_each_member's_sign": {"agree": 6, "disagree": 0}, "on_each_pair's_order": {"agree": 14, "disagree": 0, "too_close_to_tell": 1}, "mean_difference": -0.228, "mean_absolute_difference_as_percent_of_the_mean_size": 9.1, "mean_absolute_difference_in_changes_between_members_as_percent_of_their_mean_size": 9.6}, "BEEF-vdW against rev-vdW-DF2": {"on_each_member's_sign": {"agree": 6, "disagree": 0}, "on_each_pair's_order": {"agree": 14, "disagree": 0, "too_close_to_tell": 1}, "mean_difference": 0.542, "mean_absolute_difference_as_percent_of_the_mean_size": 21.5, "mean_absolute_difference_in_changes_between_members_as_percent_of_their_mean_size": 14.6}}}, {"quantity": "the change of work function, in eV", "methods_and_checks": ["Plane-wave PAW DFT in VASP 6.6.1, at 0 K with no vibrations. rev-vdW-DF2 relaxed the structures, and r²SCAN+rVV10, optB88-vdW and BEEF-vdW are single points on those. These calculations missed our marks against measured monolayers, as their changes of work function are off by 69 to 87%, mostly too negative, and their energies are unchecked. A second, harder search of 55 random layers found a packing over 0.1 eV lower for 3 of them, by up to 0.3 eV (16%). It moved their changes of work function, which depend strongly on the packing, by about 0.14 eV (12%) on average, and by up to 1.6 eV."], "members": [{"member": "R–COOH → RCOO* + H*", "note": "A run with spin in rev-vdW-DF2, on the relaxations' k-points, kept 1.9 μB a cell, which the values leave out.", "rev-vdW-DF2": -1.1, "r²SCAN+rVV10": -1.01, "optB88-vdW": -1.09, "BEEF-vdW": -0.98}, {"member": "R–NH₂ → RNH₂*", "note": "A run with spin in rev-vdW-DF2, on the relaxations' k-points, kept 1.8 μB a cell, which the values leave out.", "rev-vdW-DF2": -1.77, "r²SCAN+rVV10": -1.71, "optB88-vdW": -1.77, "BEEF-vdW": -1.72}, {"member": "R–OH → RO* + H*", "note": "A run with spin in rev-vdW-DF2, on the relaxations' k-points, kept 0.9 μB a cell, which the values leave out.", "rev-vdW-DF2": -0.85, "r²SCAN+rVV10": -0.78, "optB88-vdW": -0.86, "BEEF-vdW": -0.79}, {"member": "R–PO(OH)₂ → RPO₃H* + H*", "note": "A run with spin in rev-vdW-DF2, on the relaxations' k-points, kept 2.0 μB a cell, which the values leave out.", "rev-vdW-DF2": -0.74, "r²SCAN+rVV10": -0.61, "optB88-vdW": -0.73, "BEEF-vdW": -0.63}, {"member": "R–SH → RS* + H*", "note": "A run with spin in rev-vdW-DF2, on the relaxations' k-points, kept 1.2 μB a cell, which the values leave out.", "rev-vdW-DF2": -1.27, "r²SCAN+rVV10": -1.22, "optB88-vdW": -1.26, "BEEF-vdW": -1.18}, {"member": "R–SO₃H → RSO₃* + H*", "note": "A run with spin in rev-vdW-DF2, on the relaxations' k-points, kept 2.1 μB a cell, which the values leave out.", "rev-vdW-DF2": -0.87, "r²SCAN+rVV10": -0.73, "optB88-vdW": -0.85, "BEEF-vdW": -0.73}], "agreement": {"margin": 0.3, "all methods": {"on_each_member's_sign": {"agree": 6, "disagree": 0}, "on_each_pair's_order": {"agree": 9, "disagree": 0, "too_close_to_tell": 6}}, "r²SCAN+rVV10 against rev-vdW-DF2": {"on_each_member's_sign": {"agree": 6, "disagree": 0}, "on_each_pair's_order": {"agree": 9, "disagree": 0, "too_close_to_tell": 6}, "mean_difference": 0.09, "mean_absolute_difference_as_percent_of_the_mean_size": 8.2, "mean_absolute_difference_in_changes_between_members_as_percent_of_their_mean_size": 10.2}, "optB88-vdW against rev-vdW-DF2": {"on_each_member's_sign": {"agree": 6, "disagree": 0}, "on_each_pair's_order": {"agree": 9, "disagree": 0, "too_close_to_tell": 6}, "mean_difference": 0.00667, "mean_absolute_difference_as_percent_of_the_mean_size": 0.9, "mean_absolute_difference_in_changes_between_members_as_percent_of_their_mean_size": 2.7}, "BEEF-vdW against rev-vdW-DF2": {"on_each_member's_sign": {"agree": 6, "disagree": 0}, "on_each_pair's_order": {"agree": 9, "disagree": 0, "too_close_to_tell": 6}, "mean_difference": 0.095, "mean_absolute_difference_as_percent_of_the_mean_size": 8.6, "mean_absolute_difference_in_changes_between_members_as_percent_of_their_mean_size": 9.8}}}]}